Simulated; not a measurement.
{"property": "nucleation of a metal on a surface: a small cluster, flat against heaped", "metal": "Ta", "atoms": 4, "substrate": "Si(111), with one CH₃ on each top Si atom", "series": ["Ta clusters on Si(111), with one CH₃ on each top Si atom, by the number of atoms", "Clusters of 4 atoms on Si(111), with one CH₃ on each top Si atom, by the metal", "Clusters of 4 Ta atoms, by the substrate"], "slab": "The slab was cut from the bulk crystal, with 3 bilayers and an H-capped back. The lowest bilayer and its H are held. Its cell has 99 atoms. A cluster on top may be only metastable, and bindings can't be compared between metals here.", "method": "Plane-wave PAW DFT, with a dipole correction, a 2×2 k-mesh and 0.03 eV of Gaussian smearing, from which the energies are extrapolated to none. r²SCAN+rVV10 (cutoff 510 eV) chose the structures. PBEsol (510 eV) and rev-vdW-DF2 (510 eV) relaxed those again wherever they give a value, with no wider search. All are on r²SCAN+rVV10's lattice. HSE06+D3(BJ) (510 eV) gives single points on r²SCAN+rVV10's structures. In the DFT code each final energy had a search for lower electronic states with collinear spins, which doesn't try every magnetic order. There is no spin–orbit, zero-point or thermal term, and no vibrations were calculated. The free atom is in each method's lowest state, which needn't be the real atom's.", "search": "The learned potentials PET-MAD-S v1.6.0 and PET-OMat-S v1.0.0 (with D3) and a third one relaxed 450 random, grown and altered starts, and any that split or came within 4.3 Å of its periodic image was dropped. r²SCAN+rVV10 at 450 eV on a 1×1 k-mesh shifted off Γ began to relax 18 of their low structures, and went on with 9, of which 5 had the full settings. A potential also chose some of the relaxations' steps, but every structure here ends on DFT's own forces (at most 0.06 eV/Å, or 0.08 in the other relaxed methods).", "definitions": "A cluster is heaped if an atom sits on top of others, or stands over 1.2 Å above one and clearly further from the slab, so an upright one counts. Any other is called flat, and can be tilted, puckered or even three-dimensional. Either may be a saddle. One under which a bond of the slab has parted counts apart, as reacted. Reactions, alloying and defects weren't searched for. But for their difference, the energies are of the lower of flat and heaped, and a positive binding is a gain.", "known_errors": "This method missed our own marks against measurements. In r²SCAN+rVV10, dimers' binding on metals had a median error of 47% (0.09 eV; always guessing the measured median gives 34%), too strong in 6 of 14, with the right sign in 10 of 11 changes over 0.1 eV. Lone atoms' binding, nearly all on metals, had a median error of 26% (0.53 eV; always guessing the measured median gives 15%), too strong in 21 of 26, with the right sign in 48 of 62 changes over 0.1 eV. Whether the flat cluster of six is the lower gave the observed wetting in 50 of 59 pairs, and wrongly said 'wets' in 9 and 'does not wet' in 0, while guessing that metals alone are wetted gets 50. No nitride, silica or passivated face was among these. A search of twice the effort from another seed, on 25 random pairs of this sort, ended over 0.1 eV lower for 8 of 129 structures and as much higher for 1 (by at most 1.2 eV, or 11% of that one's binding against free atoms). It found 6 forms that the first hadn't, and missed 3. With a denser mesh (and a metal one layer thicker) or a wider sheet, the binding per atom of 12 clusters of four against free atoms moved by at most 0.09 eV (2%). Heaped less flat moved by at most 0.11 eV (10% of its mean size), but for one case whose new search missed the lowest heap, by 2.0 eV.", "doubts": ["Some of these results are doubtful; see the notes after them."], "agreement_on_the_sign": {"binding per atom, against lone adatoms": "all 4 methods agree"}, "reacted_over_the_lowest_intact_in_r²SCAN+rVV10_eV": -6.9, "structures_in_r²SCAN+rVV10": {"surface_cell_ang": [[11.53, 0.0], [-5.77, 9.99]], "flat": {"shape": "planar", "raised_atoms": 0, "distances_between_neighbours_ang": [2.4, 2.4, 2.41, 2.41, 2.69], "each_atom's_nearest_in_the_slab_ang": ["H 2.24, H 2.43, C 2.65", "H 2.31, H 2.36, C 2.68", "H 2.20, C 2.70", "H 2.63, H 3.01"], "heights_over_the_clean_slab's_highest_atom_but_H_ang": [2.42, 2.49, 2.52, 2.9], "largest_move_of_a_slab_atom_but_H_ang": 0.25, "bader_charge_e": 0.35, "atoms'_Hirshfeld_moments_muB": [0.0, -0.3, 0.3, 0.0], "moment_of_the_cell_muB": 0.0, "highest_filled_and_lowest_empty_level_on_the_mesh_from_the_vacuum_eV": [-4.16, -3.93], "binding_within_the_cluster_lifted_off_and_frozen_eV": 14.78, "binding_of_that_frozen_cluster_to_the_slab_eV": 1.13, "distance_to_its_periodic_image_ang": 8.4, "atoms_from_its_middle_ang": ["Ta -1.71 -1.00 -0.16", "Ta -0.67 1.17 -0.09", "Ta 0.69 -1.16 -0.07", "Ta 1.69 0.99 0.32"], "nearest_slab_atoms_ang": ["H 1.06 -0.73 -2.20", "H -1.54 -1.73 -2.27", "H 0.18 1.73 -2.17", "H -1.58 1.30 -2.26", "H -2.97 -0.61 -2.21", "H 0.74 -2.52 -2.25", "H 2.40 1.02 -2.21", "C -2.61 -1.58 -2.59", "C -0.80 1.98 -2.64", "C 1.38 -1.71 -2.61", "H -3.22 -2.39 -2.19", "H 2.42 -1.89 -2.33", "H -1.06 3.01 -2.39", "H 2.75 2.75 -2.21", "C 3.10 1.79 -2.58"]}, "heaped": {"shape": "three-dimensional", "raised_atoms": 1, "distances_between_neighbours_ang": [2.52, 2.52, 2.52, 2.53, 2.54, 2.54], "each_atom's_nearest_in_the_slab_ang": ["H 4.74", "H 2.57, H 2.82", "H 2.54, H 2.72", "H 2.47, H 2.70"], "heights_over_the_clean_slab's_highest_atom_but_H_ang": [4.9, 2.88, 2.82, 2.77], "largest_move_of_a_slab_atom_but_H_ang": 0.04, "bader_charge_e": 0.25, "atoms'_Hirshfeld_moments_muB": [0.0, 0.0, 0.0, 0.0], "moment_of_the_cell_muB": 0.0, "highest_filled_and_lowest_empty_level_on_the_mesh_from_the_vacuum_eV": [-3.44, -3.32], "binding_within_the_cluster_lifted_off_and_frozen_eV": 16.05, "binding_of_that_frozen_cluster_to_the_slab_eV": 0.83, "distance_to_its_periodic_image_ang": 9.0, "atoms_from_its_middle_ang": ["Ta -0.07 0.01 1.56", "Ta 1.29 -0.72 -0.46", "Ta 0.01 1.45 -0.53", "Ta -1.23 -0.74 -0.57"], "nearest_slab_atoms_ang": ["H -1.46 -0.17 -2.97", "H 0.71 1.43 -2.96", "H 1.02 -1.25 -2.96", "H -1.24 -1.95 -2.99", "H -0.93 2.12 -2.98", "H 2.44 -0.18 -2.98", "C -1.86 -1.13 -3.36", "C 0.09 2.25 -3.36", "H -2.88 -1.25 -3.00", "C 2.04 -1.12 -3.36", "H 0.49 3.20 -2.99", "H 2.66 -1.95 -2.99"]}, "reacted": {"shape": "three-dimensional", "distances_between_neighbours_ang": [2.47, 2.48, 2.6, 2.67, 2.81, 3.11], "each_atom's_nearest_in_the_slab_ang": ["H 1.94, C 2.33, Si 2.52, Si 2.52, Si 2.61", "H 1.96, C 2.26, C 2.30", "C 2.25, H 2.46", "H 1.90, H 1.93, C 2.20, C 2.48"], "heights_over_the_clean_slab's_highest_atom_but_H_ang": [-0.33, 0.03, -0.06, 1.76], "slab_bonds_parted": {"C–H": 2, "C–Si": 2}, "largest_move_of_a_slab_atom_but_H_ang": 2.79, "atoms'_Hirshfeld_moments_muB": [0.0, 0.0, 0.0, 0.0], "moment_of_the_cell_muB": 0.0, "highest_filled_and_lowest_empty_level_on_the_mesh_from_the_vacuum_eV": [-3.45, -2.92], "distance_to_its_periodic_image_ang": 8.5, "atoms_from_its_middle_ang": ["Ta -1.25 -0.93 -0.68", "Ta 0.46 1.64 -0.32", "Ta 1.33 -0.88 -0.41", "Ta -0.54 0.17 1.41"], "nearest_slab_atoms_ang": ["H 0.10 1.95 1.58", "H -1.51 -1.47 1.17", "C -1.79 1.24 -0.05", "H 0.87 -0.92 2.71", "C 1.52 -1.15 1.82", "C 2.36 2.30 0.71", "H -0.53 3.79 0.08", "H -2.75 -2.70 0.08", "H 3.73 -1.24 -0.04", "Si -1.67 -1.29 -3.14", "Si -1.69 1.17 -2.00", "Si 0.21 -2.43 -2.24", "H 1.59 -2.25 1.85", "Si 2.14 0.93 -2.27", "Si 0.27 2.17 -3.02", "H 2.49 -0.74 2.13", "H 2.70 1.51 1.39", "Si 2.12 -1.27 -3.10", "C -3.69 -2.40 -0.41", "H 2.22 3.18 1.34", "H 3.19 2.49 0.03", "C 0.14 4.54 -0.38", "H 3.31 -2.98 0.03", "H -4.06 -1.49 0.06", "H 1.11 4.50 0.12", "H -2.70 1.81 0.17", "C 4.01 -2.25 -0.39", "Si -3.62 -2.31 -2.32", "H -1.02 -4.28 -0.25", "Si 0.25 4.40 -2.29"]}}, "lone_adatom": {"in_r²SCAN+rVV10": {"each_atom's_nearest_in_the_slab_ang": ["H 2.31"], "heights_over_the_clean_slab's_highest_atom_but_H_ang": [2.61], "largest_move_of_a_slab_atom_but_H_ang": 0.07, "bader_charge_e": 0.07, "atoms'_Hirshfeld_moments_muB": [2.8], "moment_of_the_cell_muB": 3.0, "highest_filled_and_lowest_empty_level_on_the_mesh_from_the_vacuum_eV": [-4.28, -3.25]}}, "free_atom's_unpaired_electrons": {"r²SCAN+rVV10": 3.0}, "bulk_metal_cohesive_energy_eV": {"r²SCAN+rVV10": 8.3}, "clean_slab_in_r²SCAN+rVV10": {"band_edges_from_the_vacuum_on_a_3x3_mesh_through_Gamma_eV": [-3.96, -2.72]}, "other_runs": "Those of the lone adatom, the clean slab and the other references are in this pair's record of two atoms, and each smaller cluster's in its own.", "notes_on_the_results": {"doubts": ["The lowest clusters of 2 and 3 lie at another depth than this size's, by over 1.5 Å. So a binding that counts from such a one includes a change of place, and can be large and of either sign.", "With 1, 2, 3 and 4 Ta a reacted structure lies lower in r²SCAN+rVV10, so the intact ones that the energies use are only metastable."]}, "run_times": ["relaxations with a learned potential, and not DFT, 4 runs (103 atoms): 1 to 18 s each on one shared H100.", "search for a cluster's structures on the learned potential PET-MAD-S v1.6.0 (103 atoms): 632 s on 8 vCPUs (Intel Xeon).", "search for a cluster's structures on the learned potential PET-OMat-S v1.0.0 (103 atoms): 638 s on 8 vCPUs (AMD EPYC).", "r²SCAN+rVV10 points of a first look at a cluster, in the DFT code, 4 runs (103 atoms): 226 to 854 s each on 8 vCPUs (AMD EPYC, AMD EPYC 9755, Intel Xeon).", "r²SCAN+rVV10 points of a first look at a cluster (first steps chosen on PET-MAD-S v1.6.0, corrected to them), in the DFT code, 6 runs (103 atoms): 152 to 366 s each on 8 vCPUs (AMD EPYC, Intel Xeon).", "r²SCAN+rVV10 points of a first look at a cluster (first steps chosen on PET-OMat-S v1.0.0, corrected to them), in the DFT code, 8 runs (103 atoms): 170 to 411 s each on 8 vCPUs (AMD EPYC, AMD EPYC 9755).", "r²SCAN+rVV10 points that relax a cluster (first steps chosen on PET-OMat-S v1.0.0, corrected to them), in the DFT code, 4 runs (103 atoms): 118 to 845 s each on 8 vCPUs (AMD EPYC, Intel Xeon).", "r²SCAN+rVV10 points that relax a cluster (first steps chosen on PET-MAD-S v1.6.0, corrected to them), in the DFT code, 3 runs (103 atoms): 258 to 690 s each on 8 vCPUs (AMD EPYC, Intel Xeon).", "r²SCAN+rVV10 points that relax a cluster, in the DFT code, 2 runs (103 atoms): 58 to 158 s each on 8 vCPUs (AMD EPYC, AMD EPYC 9755).", "r²SCAN+rVV10 points that relax a cluster, with the search for lower states (first steps chosen on PET-OMat-S v1.0.0, corrected to them), in the DFT code, 2 runs (103 atoms): 628 to 935 s each on 16 vCPUs (AMD EPYC, Intel Xeon).", "r²SCAN+rVV10 points that relax a cluster, with the search for lower states (first steps chosen on PET-MAD-S v1.6.0, corrected to them), in the DFT code, 2 runs (103 atoms): 604 to 824 s each on 16 vCPUs (Intel Xeon).", "r²SCAN+rVV10 points that relax a cluster, with the search for lower states, in the DFT code (103 atoms): 503 s on 16 vCPUs (AMD EPYC).", "PBEsol points that relax a cluster, with the search for lower states (first steps chosen on PET-OMat-S v1.0.0, corrected to them), in the DFT code (103 atoms): 506 s on 16 vCPUs (AMD EPYC 9755).", "rev-vdW-DF2 points that relax a cluster, with the search for lower states (first steps chosen on PET-OMat-S v1.0.0, corrected to them), in the DFT code (103 atoms): 318 s on 16 vCPUs (AMD EPYC).", "HSE06+D3(BJ) single point of a cluster on its slab, with the search for lower states, in the DFT code, 2 runs (103 atoms): 1,450 to 4,317 s each on 32 vCPUs (Intel Xeon).", "r²SCAN+rVV10 single points of a cluster lifted off its slab, with the search for lower states, in the DFT code, 2 runs (4 atoms): 136 to 191 s each on 8 vCPUs (AMD EPYC 9755).", "PBEsol points that relax a cluster, with the search for lower states (first steps chosen on PET-MAD-S v1.6.0, corrected to them), in the DFT code (103 atoms): 350 s on 16 vCPUs (Intel Xeon).", "rev-vdW-DF2 points that relax a cluster, with the search for lower states (first steps chosen on PET-MAD-S v1.6.0, corrected to them), in the DFT code (103 atoms): 309 s on 16 vCPUs (Intel Xeon)."]}